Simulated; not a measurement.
{"material": "P-42₁m BaSe₃(100) on R-3m Al₄C₃(0001)", "family": "junctions of semiconductors and insulators", "design": {"substrate": "Al4C3", "film": "BaSe3", "fit": 1}, "method": "One abrupt interface between two stoichiometric slabs in vacuum, at 0 K, with the film strained to the substrate. Indices are on the axes of each space group's standard setting. Each crystal was relaxed beforehand in r²SCAN+rVV10 in VASP. The learned potential PET-MAD ranked its faces and endings, and with D3 chose the arrangement, and but for magnetic metals and some other magnets set the film's thinning and inner displacements and each slab's far face, which DFT holds as they are. r²SCAN+rVV10 in our DFT code (PAW, 480 eV, dipole correction) relaxed up to 6 Å on each side of the interface, and the same atoms of each slab alone, for up to three pairs of endings. The values are those of the pair with the highest work of separation less the cost of its two cuts, which is the potential's less what the bare slabs gain in DFT. Band edges are those of the unstrained bulk crystals in HSE06, plus any spin–orbit shift from r²SCAN in VASP, lined up by the atoms' potentials in each slab's middle, and followed to the interface along any field there.", "check_against_measurements": {"summary": "The valence offsets were compared with published measurements on 103 pairs, whatever face was measured, and the conduction offsets on 40, many of them derived from measured gaps. They were 0.91 and 0.93 eV off (root mean square). Half of the valence offsets were within 0.38 eV, but 19 missed by over 1 eV, and the worst by 3.9 eV. Sorted afterwards, those with a face that is said to be made neutral by a partly filled plane, or with a warning of a field, did no better than predicting no change, and those with a gap of over 6 eV were about 1.2 eV off. The work and the dipole are unchecked. About a fifth of the library was added after this comparison: most of its magnets, ordered alloys and semimetals, every crystal of over 24 atoms, and those with Pr, Nd or a noble gas.", "properties": {"valence offset": {"bar": "missed, with a mean error in a change of 0.92 eV, against a bar of 0.35 and 1.76 for predicting no change", "least_change_taken_as_resolved": "0.95 eV"}, "conduction offset": {"bar": "missed, with a mean error in a change of 0.70 eV, against a bar of 0.35 and 1.42 for predicting no change", "least_change_taken_as_resolved": "0.95 eV"}}}, "known_limit": "Our DFT code often warns that a k-mesh, which is shifted off Γ, lacks the crystal's symmetry. For 107 bulk crystals with that warning, the HSE06 gaps were within 0.1 eV of VASP's. Its effect on the slabs is untested.", "warnings": ["Nothing tests how far the two crystals would react in time, or whether this interface could be grown. Other faces, endings or oxygen contents can give very different values."], "substrate": {"formula": "Al4C3", "space_group": "R-3m", "lattice_lengths_A": [3.33, 3.33, 24.898], "face": "(0001)", "cells_in_the_ending": 1, "outer_planes_before_relaxing": "Al, C at 0.3 Å, Al at 2.2 Å", "on_the_relaxed_bare_face": "each element's outermost atom lies at a depth of 0.0 Å for Al and 0.2 Å for C", "hse06_gap_eV": 2.14, "r2scan_rvv10_gap_without_spin_orbit_coupling_eV": 1.67, "spin_orbit_coupling_included": false, "bare_ionisation_energy_eV": 4.65, "bare_electron_affinity_eV": 2.51}, "film": {"formula": "BaSe3", "space_group": "P-42_1m", "lattice_lengths_A": [7.308, 7.308, 4.229], "face": "(100)", "cells_in_the_ending": 1, "outer_planes_before_relaxing": "Se, BaSe at 1.4 Å, Se at 2.8 Å", "on_the_relaxed_bare_face": "each element's outermost atom lies at a depth of 0.0 Å for Se and 1.6 Å for Ba", "note": "The lattice lengths are the unstrained crystal's, and the bare levels the strained film's.", "hse06_gap_eV": 1.86, "r2scan_rvv10_gap_without_spin_orbit_coupling_eV": 1.33, "spin_orbit_coupling_included": true, "bare_ionisation_energy_eV": 5.9, "bare_electron_affinity_eV": 4.04}, "fit": "2 cells of BaSe₃(100) on 7 of Al₄C₃(0001), with [01-1] along [41-50], in 67.2 Å² and 203 atoms; the film is strained by +4.4% and +4.2% in the plane and −3.7% along its normal", "values": {"valence_offset_eV": -1.01, "conduction_offset_eV": -1.3, "work_of_separation_J_per_m2": 0.49, "shortest_distance_across_A": 2.54, "interface_dipole_eV": 0.24, "alignment": "staggered (type II), with the lower conduction edge in BaSe₃ and the higher valence edge in Al₄C₃"}, "standard_errors": {}, "definitions": {"valence_offset_eV": "The film's valence edge less the substrate's.", "conduction_offset_eV": "The film's conduction edge less the substrate's.", "work_of_separation_J_per_m2": "The energy to part the interface into two relaxed slabs, with the film still strained.", "shortest_distance_across_A": "The shortest distance between an atom of the substrate and one of the film.", "interface_dipole_eV": "How far joining raises the film's levels against the substrate's, from where a common vacuum level puts them."}, "search": ["the learned potential PET-MAD, with D3's dispersion, relaxed 32 placings, and has a work of separation of 0.50 J/m² for this one", "Al₄C₃ ends, before relaxing and in one cell of its face, in Al, C at 0.3 Å, Al at 2.2 Å", "BaSe₃ ends, before relaxing and in one cell of its face, in Se, BaSe at 1.4 Å, Se at 2.8 Å"], "other_endings": [], "bonding": "shortest distance across 2.54 Å (Se–Al, the film's atom first); contacts within 1.17 times their covalent radii and 0.7 Å of both atoms' shortest: Se–Al 3.0 per nm² at 2.54–2.55 Å", "structure": {"cell_A": [[-1.665, 8.653, 0.0], [-6.661, -5.768, 0.0], [0.0, 0.0, 64.0]], "symbols": "Al C Al C Al C Al Al C Al C Al C Al Al C Al C Al C Al Al C Al C Al C Al Al C Al C Al C Al Al C Al C Al C Al Al C Al C Al C Al Al C Al C Al C Al Al C Al C Al C Al Al C Al C Al C Al Al C Al C Al C Al Al C Al C Al C Al Al C Al C Al C Al Al C Al C Al C Al Al C Al C Al C Al Al C Al C Al C Al Al C Al C Al C Al Al C Al C Al C Al Al C Al C Al C Al Al C Al C Al C Al Al C Al C Al C Al Se Ba Se Se Se Ba Se Se Se Ba Se Se Se Ba Se Se Se Ba Se Se Se Ba Se Se Se Ba Se Se Se Ba Se Se Se Ba Se Se Se Ba Se Se Se Ba Se Se Se Ba Se Se Se Ba Se Se Se Ba Se Se", "substrate_atoms": 147, "positions_from_the_learned_potential_A": [[-5.0, -0.97, 7.34], [-5.0, -2.89, 7.58], [-4.99, -2.89, 9.52], [-5.0, -0.96, 10.52], [-3.33, -1.93, 11.51], [-3.33, -1.92, 13.42], [-5.0, -0.96, 13.75], [-3.33, -1.92, 15.57], [-5.0, -0.96, 15.91], [-5.0, -0.96, 17.82], [-3.33, -1.92, 18.81], [-3.33, -0.0, 19.8], [-3.33, -0.0, 21.71], [-3.33, -1.92, 22.05], [-3.33, 5.77, 23.87], [-3.33, -1.92, 24.21], [-3.33, -1.91, 26.12], [-5.0, -2.87, 27.1], [-5.01, -0.96, 28.11], [-5.0, -0.96, 30.07], [-6.68, 0.02, 30.28], [-6.66, 1.92, 7.34], [-6.66, -0.01, 7.58], [-6.66, -0.0, 9.52], [-6.66, 1.92, 10.52], [-4.99, 0.96, 11.51], [-5.0, 0.96, 13.42], [-6.66, 1.92, 13.75], [-5.0, 0.96, 15.57], [-6.66, 1.92, 15.91], [-6.66, 1.92, 17.82], [-5.0, 0.96, 18.81], [-5.0, 2.88, 19.8], [-5.0, 2.88, 21.71], [-5.0, 0.96, 22.05], [-3.33, 0.0, 23.87], [-5.0, 0.96, 24.21], [-4.99, 0.97, 26.12], [-6.67, -0.0, 27.1], [-6.67, 1.93, 28.09], [-6.66, 1.92, 30.0], [-8.3, 2.89, 30.43], [-3.33, 1.92, 7.34], [-3.33, -0.01, 7.58], [-3.33, -0.0, 9.52], [-3.33, 1.92, 10.52], [-1.66, 0.96, 11.51], [-1.67, 0.96, 13.42], [-3.33, 1.92, 13.75], [-1.67, 0.96, 15.57], [-3.33, 1.92, 15.91], [-3.33, 1.92, 17.82], [-1.67, 0.96, 18.81], [-1.67, 2.88, 19.8], [-1.67, 2.88, 21.71], [-1.67, 0.96, 22.05], [-0.0, 0.0, 23.87], [-1.67, 0.96, 24.21], [-1.67, 0.96, 26.12], [-3.34, 0.01, 27.12], [-3.33, 1.93, 28.12], [-3.33, 1.94, 30.08], [-5.01, 2.89, 30.26], [-5.0, 4.8, 7.34], [-5.0, 2.88, 7.58], [-4.99, 2.88, 9.52], [-5.0, 4.8, 10.52], [-3.33, 3.84, 11.51], [-3.33, 3.85, 13.42], [-5.0, 4.81, 13.75], [-3.33, 3.85, 15.57], [-5.0, 4.81, 15.91], [-5.0, 4.81, 17.82], [-3.33, 3.85, 18.81], [-3.33, 5.77, 19.8], [-3.33, 5.77, 21.71], [-3.33, 3.85, 22.05], [-1.67, 2.88, 23.87], [-3.33, 3.85, 24.21], [-3.32, 3.84, 26.12], [-4.99, 2.89, 27.08], [-4.97, 4.81, 28.08], [-4.99, 4.8, 29.99], [-4.98, -2.89, 30.23], [-6.66, -3.85, 7.34], [-1.67, 8.65, 7.58], [-8.32, 2.88, 9.52], [-6.66, -3.85, 10.52], [-6.66, 3.84, 11.51], [-6.66, 3.85, 13.42], [-6.66, -3.85, 13.75], [-6.66, 3.85, 15.57], [-6.66, -3.85, 15.91], [-6.66, -3.85, 17.82], [-6.66, 3.85, 18.81], [-5.0, -2.88, 19.8], [-5.0, -2.88, 21.71], [-6.66, 3.85, 22.05], [-5.0, 2.88, 23.87], [-6.66, 3.85, 24.21], [-6.66, 3.85, 26.12], [-0.0, 0.01, 27.08], [-6.66, -3.87, 28.11], [-6.67, -3.83, 30.04], [-1.66, 2.92, 30.27], [-1.67, 4.8, 7.34], [-1.67, 2.88, 7.58], [-1.66, 2.88, 9.52], [-1.67, 4.8, 10.52], [-6.66, -1.93, 11.51], [-6.66, -1.92, 13.42], [-1.67, 4.81, 13.75], [-6.66, -1.92, 15.57], [-1.67, 4.81, 15.91], [-1.67, 4.81, 17.82], [-6.66, -1.92, 18.81], [-6.66, -0.0, 19.8], [-6.66, -0.0, 21.71], [-6.66, -1.92, 22.05], [-5.0, -2.88, 23.87], [-6.66, -1.92, 24.21], [-6.67, -1.92, 26.12], [-1.67, 2.89, 27.11], [-1.69, 4.83, 28.13], [-1.69, 4.84, 30.07], [-3.36, 5.79, 30.45], [-1.67, -0.97, 7.34], [-3.33, 5.76, 7.58], [-3.33, 5.76, 9.52], [-1.67, -0.96, 10.52], [-1.66, 6.73, 11.51], [-1.67, 6.73, 13.42], [-1.67, -0.96, 13.75], [-1.67, 6.73, 15.57], [-1.67, -0.96, 15.91], [-1.67, -0.96, 17.82], [-1.67, 6.73, 18.81], [-0.0, -0.0, 19.8], [-0.0, -0.0, 21.71], [-1.67, 6.73, 22.05], [-6.66, 0.0, 23.87], [-1.67, 6.73, 24.21], [-1.67, 6.73, 26.12], [-3.33, 5.78, 27.08], [-1.64, -0.97, 28.13], [-1.65, -0.93, 30.05], [-3.32, 0.01, 30.25], [-1.83, 3.81, 56.66], [-2.22, 0.96, 54.99], [-3.81, 4.11, 55.43], [-3.92, 6.14, 54.12], [-1.43, 3.5, 53.0], [-4.69, 3.8, 51.77], [-6.13, -2.55, 51.65], [-2.82, -1.65, 50.37], [-2.15, 3.98, 49.56], [-2.18, 0.82, 48.21], [-4.09, 4.21, 48.2], [-4.04, 6.17, 46.85], [-1.39, 3.43, 46.04], [-4.69, 3.7, 44.69], [-6.1, -2.58, 44.68], [-2.82, -1.65, 43.33], [-2.15, 3.98, 42.53], [-2.18, 0.82, 41.17], [-4.09, 4.21, 41.17], [-4.04, 6.17, 39.82], [-1.39, 3.43, 39.0], [-4.63, 3.69, 37.68], [-6.09, -2.59, 37.68], [-2.8, -1.73, 36.32], [-2.11, 4.0, 35.4], [-2.2, 0.83, 34.42], [-4.07, 4.35, 34.07], [-3.9, 6.4, 32.85], [-5.16, 0.92, 56.66], [-5.55, -1.92, 54.99], [-7.14, 1.22, 55.43], [-7.25, 3.26, 54.12], [-4.76, 0.61, 53.0], [-1.36, 6.68, 51.77], [-2.8, 0.34, 51.65], [-6.16, -4.54, 50.37], [-5.48, 1.09, 49.56], [-5.51, -2.06, 48.21], [-7.42, 1.33, 48.2], [-7.37, 3.29, 46.85], [-4.72, 0.54, 46.04], [-1.36, 6.59, 44.69], [-2.77, 0.31, 44.68], [-6.16, -4.54, 43.33], [-5.48, 1.09, 42.53], [-5.51, -2.06, 41.17], [-7.42, 1.33, 41.17], [-7.37, 3.29, 39.82], [-4.72, 0.54, 39.0], [-1.29, 6.58, 37.64], [-2.76, 0.24, 37.7], [-6.09, -4.56, 36.31], [-5.47, 1.14, 35.33], [-5.43, -2.09, 34.33], [-7.49, 1.45, 34.06], [-6.04, -5.12, 32.81]], "relaxed_positions_A": [[-5.0, -0.97, 7.34], [-5.0, -2.89, 7.58], [-4.99, -2.89, 9.52], [-5.0, -0.96, 10.52], [-3.33, -1.93, 11.51], [-3.33, -1.92, 13.42], [-5.0, -0.96, 13.75], [-3.33, -1.92, 15.57], [-5.0, -0.96, 15.91], [-5.0, -0.96, 17.82], [-3.33, -1.92, 18.81], [-3.33, 0.0, 19.8], [-3.33, 0.0, 21.71], [-3.33, -1.92, 22.05], [-3.33, 5.77, 23.87], [-3.33, -1.92, 24.21], [-3.33, -1.92, 26.13], [-5.0, -2.88, 27.12], [-5.01, -0.96, 28.12], [-5.0, -0.96, 30.08], [-6.67, 0.02, 30.28], [-6.66, 1.92, 7.34], [-6.66, -0.01, 7.58], [-6.66, -0.0, 9.52], [-6.66, 1.92, 10.52], [-4.99, 0.96, 11.51], [-5.0, 0.96, 13.42], [-6.66, 1.92, 13.75], [-5.0, 0.96, 15.57], [-6.66, 1.92, 15.91], [-6.66, 1.92, 17.82], [-5.0, 0.96, 18.81], [-5.0, 2.88, 19.8], [-5.0, 2.88, 21.71], [-5.0, 0.96, 22.05], [-3.33, 0.0, 23.87], [-5.0, 0.96, 24.21], [-4.99, 0.96, 26.12], [-6.66, -0.01, 27.11], [-6.67, 1.92, 28.09], [-6.65, 1.91, 30.0], [-8.29, 2.87, 30.4], [-3.33, 1.92, 7.34], [-3.33, -0.01, 7.58], [-3.33, -0.0, 9.52], [-3.33, 1.92, 10.52], [-1.66, 0.96, 11.51], [-1.67, 0.96, 13.42], [-3.33, 1.92, 13.75], [-1.67, 0.96, 15.57], [-3.33, 1.92, 15.91], [-3.33, 1.92, 17.82], [-1.67, 0.96, 18.81], [-1.67, 2.88, 19.8], [-1.67, 2.88, 21.71], [-1.67, 0.96, 22.05], [0.0, 0.0, 23.87], [-1.67, 0.96, 24.21], [-1.67, 0.95, 26.13], [-3.33, -0.0, 27.13], [-3.33, 1.92, 28.13], [-3.33, 1.93, 30.08], [-5.01, 2.89, 30.27], [-5.0, 4.8, 7.34], [-5.0, 2.88, 7.58], [-4.99, 2.88, 9.52], [-5.0, 4.8, 10.52], [-3.33, 3.84, 11.51], [-3.33, 3.85, 13.42], [-5.0, 4.81, 13.75], [-3.33, 3.85, 15.57], [-5.0, 4.81, 15.91], [-5.0, 4.81, 17.82], [-3.33, 3.85, 18.81], [-3.33, 5.77, 19.8], [-3.33, 5.77, 21.71], [-3.33, 3.85, 22.05], [-1.67, 2.88, 23.87], [-3.33, 3.85, 24.21], [-3.32, 3.83, 26.12], [-4.99, 2.88, 27.09], [-4.97, 4.8, 28.09], [-4.99, 4.79, 29.99], [-4.97, -2.9, 30.22], [-6.66, -3.85, 7.34], [-1.67, 8.65, 7.58], [-8.32, 2.88, 9.52], [-6.66, -3.85, 10.52], [-6.66, 3.84, 11.51], [-6.66, 3.85, 13.42], [-6.66, -3.85, 13.75], [-6.66, 3.85, 15.57], [-6.66, -3.85, 15.91], [-6.66, -3.85, 17.82], [-6.66, 3.85, 18.81], [-5.0, -2.88, 19.8], [-5.0, -2.88, 21.71], [-6.66, 3.85, 22.05], [-5.0, 2.88, 23.87], [-6.66, 3.85, 24.21], [-6.66, 3.85, 26.12], [-0.0, -0.0, 27.11], [-6.66, -3.87, 28.12], [-6.66, -3.83, 30.06], [-1.67, 2.91, 30.27], [-1.67, 4.8, 7.34], [-1.67, 2.88, 7.58], [-1.66, 2.88, 9.52], [-1.67, 4.8, 10.52], [-6.66, -1.93, 11.51], [-6.66, -1.92, 13.42], [-1.67, 4.81, 13.75], [-6.66, -1.92, 15.57], [-1.67, 4.81, 15.91], [-1.67, 4.81, 17.82], [-6.66, -1.92, 18.81], [-6.66, 0.0, 19.8], [-6.66, 0.0, 21.71], [-6.66, -1.92, 22.05], [-5.0, -2.88, 23.87], [-6.66, -1.92, 24.21], [-6.66, -1.92, 26.13], [-1.67, 2.88, 27.13], [-1.68, 4.82, 28.13], [-1.67, 4.82, 30.07], [-3.35, 5.77, 30.42], [-1.67, -0.97, 7.34], [-3.33, 5.76, 7.58], [-3.33, 5.76, 9.52], [-1.67, -0.96, 10.52], [-1.66, 6.73, 11.51], [-1.67, 6.73, 13.42], [-1.67, -0.96, 13.75], [-1.67, 6.73, 15.57], [-1.67, -0.96, 15.91], [-1.67, -0.96, 17.82], [-1.67, 6.73, 18.81], [0.0, 0.0, 19.8], [0.0, 0.0, 21.71], [-1.67, 6.73, 22.05], [-6.66, 0.0, 23.87], [-1.67, 6.73, 24.21], [-1.67, 6.72, 26.12], [-3.32, 5.77, 27.1], [-1.65, -0.98, 28.13], [-1.65, -0.94, 30.07], [-3.32, 0.0, 30.25], [-1.83, 3.83, 56.6], [-2.22, 0.99, 54.94], [-3.81, 4.13, 55.37], [-3.92, 6.17, 54.06], [-1.43, 3.52, 52.94], [-4.69, 3.82, 51.71], [-6.13, -2.52, 51.59], [-2.83, -1.63, 50.31], [-2.15, 4.0, 49.5], [-2.18, 0.84, 48.15], [-4.09, 4.24, 48.15], [-4.04, 6.2, 46.79], [-1.39, 3.45, 45.98], [-4.69, 3.73, 44.63], [-6.1, -2.55, 44.63], [-2.83, -1.63, 43.27], [-2.15, 4.0, 42.47], [-2.18, 0.84, 41.11], [-4.09, 4.24, 41.11], [-4.04, 6.2, 39.76], [-1.39, 3.45, 38.95], [-4.62, 3.72, 37.57], [-6.09, -2.55, 37.63], [-2.83, -1.67, 36.27], [-2.11, 4.01, 35.36], [-2.22, 0.86, 34.3], [-4.09, 4.39, 34.07], [-3.88, 6.43, 32.82], [-5.16, 0.95, 56.6], [-5.55, -1.9, 54.94], [-7.15, 1.25, 55.37], [-7.25, 3.28, 54.06], [-4.76, 0.64, 52.94], [-1.36, 6.71, 51.71], [-2.8, 0.36, 51.59], [-6.16, -4.51, 50.31], [-5.48, 1.12, 49.5], [-5.51, -2.04, 48.15], [-7.42, 1.35, 48.15], [-7.37, 3.31, 46.79], [-4.72, 0.57, 45.98], [-1.36, 6.61, 44.63], [-2.77, 0.33, 44.63], [-6.16, -4.51, 43.27], [-5.48, 1.12, 42.47], [-5.51, -2.04, 41.11], [-7.42, 1.35, 41.11], [-7.37, 3.31, 39.76], [-4.72, 0.57, 38.95], [-1.28, 6.61, 37.54], [-2.77, 0.29, 37.64], [-6.12, -4.5, 36.25], [-5.48, 1.17, 35.28], [-5.47, -2.05, 34.19], [-7.52, 1.47, 34.04], [-6.01, -5.08, 32.77]], "largest_force_eV_per_A": 0.025}, "run_times": ["structure search with the learned potential PET-MAD and D3 (203 atoms): 525 s on 16 vCPUs (AMD EPYC).", "r²SCAN+rVV10 potentials and edges of a bulk crystal in our DFT code, 2 runs (7 to 8 atoms): 5 to 6 s each on 16 vCPUs (AMD EPYC).", "HSE06 band edges of a bulk crystal in our DFT code, 2 runs (7 to 8 atoms): 17 to 23 s each on 16 vCPUs (AMD EPYC).", "r²SCAN+rVV10 relaxation of a slab in our DFT code, 3 runs (56 to 203 atoms): 32 to 494 s each on 16 vCPUs (AMD EPYC, Intel Xeon).", "r²SCAN+rVV10 single point of a slab in our DFT code, 3 runs (56 to 203 atoms): 71 to 525 s each on 16 vCPUs (AMD EPYC, Intel Xeon)."]}